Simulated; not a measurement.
{"series": "Adsorption of the compounds MCl4 on bare GaN(10-10), beyond DFT", "what_changes": "the central atom M", "about": "These values are gathered from the members' own records, and the series may have further members that aren't given here. A pair of members is compared in the methods that have both. The methods disagree on it if two put it in opposite orders, each by more than any stated margin, and it's otherwise too close to tell if one is within that margin. Signs are counted likewise. A percentage is null where the mean size is within the margin. Agreement between methods doesn't show that they're right.", "quantities": [{"quantity": "adsorption energy, in eV", "methods_and_checks": ["Plane-wave PAW DFT, with one adsorbate in a periodic slab's cell. A learned potential proposed the poses, r²SCAN+rVV10 relaxed the best, and the other functionals took its lowest structure, which they relaxed again on metals and left as it was elsewhere, so another form may be lower in them. Each value is for the lowest structure found in which the adsorbate stays whole, counted from the clean slab and the free adsorbate, and is negative for binding. A member that reacted in every start, or in effect in its lowest structure, is missing. Reactions weren't searched for and no barrier was calculated, so a member with no remark on a lower product may be only metastable too. Members can also differ in their cell, as each one's coverage shows, and unlike surfaces in their slab's thickness and in how fully they're ended. The methods beyond DFT are single points on r²SCAN+rVV10's structures. The RPA takes the whole slab and PBEsol's orbitals, and rSE adds renormalised single excitations. A CCSD(T)-corrected value is RPA+rSE's on the slab, or failing that r²SCAN+rVV10's, plus CCSD(T)'s difference from it on a capped cluster."], "members": [{"member": "SiCl4", "note": "1.0 per nm²; Cl partly bonded to the surface's Ga at 2.67 Å; the search also met a lower product of a reaction, at -3.01 eV in r²SCAN+rVV10; in r²SCAN+rVV10 its class is unchecked against measurements; in RPA+rSE its class is unchecked against measurements", "RPA+rSE": -0.58, "RPA": -0.45, "r²SCAN+rVV10": -0.65, "rev-vdW-DF2": -0.53, "RPBE-D3": -0.57, "HSE06-D3": -0.81, "ωB97M-V": -0.71}, {"member": "TiCl4", "note": "1.0 per nm²; Ti bonded to the surface's N at 1.95 Å, with 2 Ti–Cl bonds much stretched; in r²SCAN+rVV10 its class is unchecked against measurements; its own record has a doubt; in RPA+rSE its class is unchecked against measurements", "RPA+rSE": -3.7, "RPA": -3.27, "r²SCAN+rVV10": -3.51, "rev-vdW-DF2": -3.02, "RPBE-D3": -3.11, "HSE06-D3": -3.89, "ωB97M-V": -3.59}, {"member": "HfCl4", "note": "1.0 per nm²; Hf bonded to the surface's N at 2.10 Å; in r²SCAN+rVV10 its class is unchecked against measurements; in RPA+rSE its class is unchecked against measurements", "RPA+rSE": -3.91, "RPA": -3.64, "r²SCAN+rVV10": -3.96, "rev-vdW-DF2": -3.43, "RPBE-D3": -3.29, "HSE06-D3": -4.37, "ωB97M-V": -4.16}], "agreement": {"margin": 0.05, "all methods": {"on_each_member's_sign": {"agree": 3, "disagree": 0}, "on_each_pair's_order": {"agree": 3, "disagree": 0}}, "RPA against RPA+rSE": {"on_each_member's_sign": {"agree": 3, "disagree": 0}, "on_each_pair's_order": {"agree": 3, "disagree": 0}, "mean_difference": 0.277, "mean_absolute_difference_as_percent_of_the_mean_size": 10.1, "mean_absolute_difference_in_changes_between_members_as_percent_of_their_mean_size": 9.0}, "r²SCAN+rVV10 against RPA+rSE": {"on_each_member's_sign": {"agree": 3, "disagree": 0}, "on_each_pair's_order": {"agree": 3, "disagree": 0}, "mean_difference": 0.0233, "mean_absolute_difference_as_percent_of_the_mean_size": 3.8, "mean_absolute_difference_in_changes_between_members_as_percent_of_their_mean_size": 7.8}, "rev-vdW-DF2 against RPA+rSE": {"on_each_member's_sign": {"agree": 3, "disagree": 0}, "on_each_pair's_order": {"agree": 3, "disagree": 0}, "mean_difference": 0.403, "mean_absolute_difference_as_percent_of_the_mean_size": 14.8, "mean_absolute_difference_in_changes_between_members_as_percent_of_their_mean_size": 18.9}, "RPBE-D3 against RPA+rSE": {"on_each_member's_sign": {"agree": 3, "disagree": 0}, "on_each_pair's_order": {"agree": 3, "disagree": 0}, "mean_difference": 0.407, "mean_absolute_difference_as_percent_of_the_mean_size": 14.9, "mean_absolute_difference_in_changes_between_members_as_percent_of_their_mean_size": 18.3}, "HSE06-D3 against RPA+rSE": {"on_each_member's_sign": {"agree": 3, "disagree": 0}, "on_each_pair's_order": {"agree": 3, "disagree": 0}, "mean_difference": -0.293, "mean_absolute_difference_as_percent_of_the_mean_size": 10.7, "mean_absolute_difference_in_changes_between_members_as_percent_of_their_mean_size": 8.1}, "ωB97M-V against RPA+rSE": {"on_each_member's_sign": {"agree": 3, "disagree": 0}, "on_each_pair's_order": {"agree": 3, "disagree": 0}, "mean_difference": -0.09, "mean_absolute_difference_as_percent_of_the_mean_size": 6.0, "mean_absolute_difference_in_changes_between_members_as_percent_of_their_mean_size": 10.8}}}]}